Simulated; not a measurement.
{"material": "Fm-3m Ar(110) on R-3 ZnSnF₆(01-12)", "family": "junctions of semiconductors and insulators", "design": {"substrate": "ZnSnF6", "film": "Ar", "fit": 1}, "method": "One abrupt interface between two stoichiometric slabs in vacuum, at 0 K, with the film strained to the substrate. Indices are on the axes of each space group's standard setting. Each crystal was relaxed beforehand in r²SCAN+rVV10 in VASP. The learned potential PET-MAD ranked its faces and endings, and with D3 chose the arrangement, and but for magnetic metals and some other magnets set the film's thinning and inner displacements and each slab's far face, which DFT holds as they are. r²SCAN+rVV10 in our DFT code (PAW, 480 eV, dipole correction) relaxed up to 6 Å on each side of the interface, and the same atoms of each slab alone, for up to three pairs of endings. The values are those of the pair with the highest work of separation less the cost of its two cuts, which is the potential's less what the bare slabs gain in DFT. Band edges are those of the unstrained bulk crystals in HSE06, plus any spin–orbit shift from r²SCAN in VASP, lined up by the atoms' potentials in each slab's middle, and followed to the interface along any field there.", "check_against_measurements": {"summary": "The valence offsets were compared with published measurements on 103 pairs, whatever face was measured, and the conduction offsets on 40, many of them derived from measured gaps. They were 0.91 and 0.93 eV off (root mean square). Half of the valence offsets were within 0.38 eV, but 19 missed by over 1 eV, and the worst by 3.9 eV. Sorted afterwards, those with a face that is said to be made neutral by a partly filled plane, or with a warning of a field, did no better than predicting no change, and those with a gap of over 6 eV were about 1.2 eV off. The work and the dipole are unchecked. About a fifth of the library was added after this comparison: most of its magnets, ordered alloys and semimetals, every crystal of over 24 atoms, and those with Pr, Nd or a noble gas.", "properties": {"valence offset": {"bar": "missed, with a mean error in a change of 0.92 eV, against a bar of 0.35 and 1.76 for predicting no change", "least_change_taken_as_resolved": "0.95 eV"}, "conduction offset": {"bar": "missed, with a mean error in a change of 0.70 eV, against a bar of 0.35 and 1.42 for predicting no change", "least_change_taken_as_resolved": "0.95 eV"}}}, "known_limit": "Our DFT code often warns that a k-mesh, which is shifted off Γ, lacks the crystal's symmetry. For 107 bulk crystals with that warning, the HSE06 gaps were within 0.1 eV of VASP's. Its effect on the slabs is untested.", "warnings": ["Nothing tests how far the two crystals would react in time, or whether this interface could be grown. Other faces, endings or oxygen contents can give very different values."], "caution": "Some of these results are doubtful; see the notes after them.", "substrate": {"formula": "ZnSnF6", "space_group": "R-3", "lattice_lengths_A": [5.0, 5.0, 13.991], "face": "(01-12)", "cells_in_the_ending": 1, "outer_planes_before_relaxing": "F, F₂ at 1.3 Å, ZnSn at 1.8 Å, F₂ at 2.4 Å (the cut goes through a plane of F₂, and leaves it partly filled, with F)", "on_the_relaxed_bare_face": "each element's outermost atom lies at a depth of 0.0 Å for F, 1.7 Å for Sn and 2.0 Å for Zn", "hse06_gap_eV": 6.33, "r2scan_rvv10_gap_without_spin_orbit_coupling_eV": 4.55, "spin_orbit_coupling_included": true, "bare_ionisation_energy_eV": 11.96, "bare_electron_affinity_eV": 5.64}, "film": {"formula": "Ar", "space_group": "Fm-3m", "lattice_lengths_A": [5.176, 5.176, 5.176], "face": "(110)", "cells_in_the_ending": 1, "outer_planes_before_relaxing": "Ar, Ar at 1.8 Å", "note": "The lattice lengths are the unstrained crystal's, and the bare levels the strained film's.", "hse06_gap_eV": 10.41, "r2scan_rvv10_gap_without_spin_orbit_coupling_eV": 9.53, "spin_orbit_coupling_included": false, "bare_ionisation_energy_eV": 10.9, "bare_electron_affinity_eV": 0.48}, "fit": "3 cells of Ar(110) on 2 of ZnSnF₆(01-12), with [001] along [2-1-10], in 54.8 Å² and 110 atoms; the film is strained by −0.1% and −3.4% in the plane and +3.0% along its normal", "values": {"valence_offset_eV": 0.93, "conduction_offset_eV": 5.02, "work_of_separation_J_per_m2": 0.08, "shortest_distance_across_A": 3.17, "interface_dipole_eV": -0.14, "alignment": "staggered (type II), with the lower conduction edge in ZnSnF₆ and the higher valence edge in Ar"}, "standard_errors": {}, "definitions": {"valence_offset_eV": "The film's valence edge less the substrate's.", "conduction_offset_eV": "The film's conduction edge less the substrate's.", "work_of_separation_J_per_m2": "The energy to part the interface into two relaxed slabs, with the film still strained.", "shortest_distance_across_A": "The shortest distance between an atom of the substrate and one of the film.", "interface_dipole_eV": "How far joining raises the film's levels against the substrate's, from where a common vacuum level puts them."}, "search": ["the learned potential PET-MAD, with D3's dispersion, relaxed 32 placings, and has a work of separation of 0.18 J/m² for this one", "ZnSnF₆ ends, before relaxing and in one cell of its face, in F, F₂ at 1.3 Å, ZnSn at 1.8 Å, F₂ at 2.4 Å (the cut goes through a plane of F₂, and leaves it partly filled, with F)"], "other_endings": [], "bonding": "shortest distance across 3.17 Å (Ar–F, the film's atom first); contacts within 1.17 times their covalent radii and 0.7 Å of both atoms' shortest: none", "structure": {"cell_A": [[5.0, 0.0, 0.0], [0.0, 10.97, 0.0], [0.0, 0.0, 51.84]], "symbols": "F F F Zn Sn F F F F F F Zn Sn F F F F F F Zn Sn F F F F F F Zn Sn F F F F F F Zn Sn F F F F F F Zn Sn F F F F F F Zn Sn F F F F F F Zn Sn F F F F F F Zn Sn F F F F F F Zn Sn F F F Ar Ar Ar Ar Ar Ar Ar Ar Ar Ar Ar Ar Ar Ar Ar Ar Ar Ar Ar Ar Ar Ar Ar Ar Ar Ar Ar Ar Ar Ar", "substrate_atoms": 80, "positions_from_the_learned_potential_A": [[3.21, 4.76, 6.6], [1.49, 2.9, 7.85], [0.85, 0.16, 7.91], [0.01, 1.8, 8.55], [2.48, 4.57, 8.35], [4.04, 3.46, 8.93], [3.37, 0.79, 8.94], [1.83, 4.37, 10.22], [0.79, 1.62, 10.36], [4.13, 5.19, 11.6], [3.41, 2.42, 11.6], [2.5, 4.13, 12.15], [5.0, 1.39, 12.15], [1.61, 0.37, 12.69], [0.87, 3.08, 12.7], [4.26, 1.16, 13.97], [3.24, 3.89, 14.01], [1.63, 1.98, 15.29], [0.89, 4.69, 15.29], [5.0, 0.93, 15.83], [2.5, 3.67, 15.83], [4.11, 2.65, 16.37], [3.37, 5.36, 16.38], [1.76, 3.44, 17.66], [0.74, 0.69, 17.69], [4.13, 4.26, 18.97], [3.39, 1.48, 18.97], [2.51, 3.2, 19.55], [0.0, 0.46, 19.49], [1.59, 4.91, 20.08], [0.88, 2.13, 20.08], [4.21, 0.24, 21.29], [3.2, 2.97, 21.47], [1.66, 1.05, 22.76], [0.98, 3.85, 22.78], [5.0, 0.03, 23.08], [2.55, 2.75, 23.34], [4.19, 1.68, 23.78], [3.53, 4.43, 23.84], [1.85, 2.57, 25.11], [3.21, 10.24, 6.6], [1.49, 8.38, 7.85], [0.85, 5.64, 7.91], [0.01, 7.29, 8.55], [2.48, 10.06, 8.35], [4.04, 8.94, 8.93], [3.37, 6.27, 8.94], [1.83, 9.86, 10.22], [0.79, 7.1, 10.36], [4.13, 10.68, 11.6], [3.41, 7.91, 11.6], [2.5, 9.62, 12.15], [5.0, 6.87, 12.15], [1.61, 5.86, 12.69], [0.87, 8.57, 12.7], [4.26, 6.65, 13.97], [3.24, 9.38, 14.01], [1.63, 7.46, 15.29], [0.89, 10.17, 15.29], [5.0, 6.41, 15.83], [2.5, 9.15, 15.83], [4.11, 8.14, 16.37], [3.37, 10.85, 16.38], [1.76, 8.93, 17.66], [0.74, 6.17, 17.69], [4.13, 9.74, 18.97], [3.39, 6.97, 18.97], [2.51, 8.68, 19.54], [0.0, 5.95, 19.49], [1.59, 10.39, 20.08], [0.88, 7.62, 20.08], [4.22, 5.72, 21.29], [3.2, 8.45, 21.47], [1.66, 6.53, 22.77], [0.97, 9.33, 22.77], [5.0, 5.51, 23.09], [2.55, 8.24, 23.34], [4.18, 7.17, 23.77], [3.53, 9.92, 23.82], [1.86, 8.07, 25.11], [1.98, 3.13, 45.24], [4.48, 1.3, 43.25], [2.02, 3.13, 41.28], [4.52, 1.32, 39.22], [2.02, 3.15, 37.33], [4.52, 1.32, 35.45], [2.02, 3.15, 33.56], [4.5, 1.31, 31.55], [2.0, 1.35, 29.0], [4.48, 10.53, 27.0], [1.98, 6.79, 45.24], [4.48, 4.95, 43.25], [2.02, 6.79, 41.28], [4.52, 4.98, 39.22], [2.02, 6.8, 37.33], [4.52, 4.98, 35.45], [2.02, 6.8, 33.56], [4.5, 4.98, 31.6], [1.99, 5.02, 29.09], [4.5, 3.21, 27.18], [1.98, 10.45, 45.24], [4.48, 8.61, 43.25], [2.02, 10.44, 41.28], [4.52, 8.63, 39.22], [2.02, 10.46, 37.33], [4.52, 8.63, 35.45], [2.02, 10.46, 33.56], [4.5, 8.63, 31.54], [2.0, 8.68, 28.98], [4.51, 6.8, 27.13]], "relaxed_positions_A": [[3.21, 4.76, 6.6], [1.49, 2.9, 7.85], [0.85, 0.16, 7.91], [0.01, 1.8, 8.55], [2.48, 4.57, 8.35], [4.04, 3.46, 8.93], [3.37, 0.79, 8.94], [1.83, 4.37, 10.22], [0.79, 1.62, 10.36], [4.13, 5.19, 11.6], [3.41, 2.42, 11.6], [2.5, 4.13, 12.15], [5.0, 1.39, 12.15], [1.61, 0.37, 12.69], [0.87, 3.08, 12.7], [4.26, 1.16, 13.97], [3.24, 3.89, 14.01], [1.63, 1.98, 15.29], [0.89, 4.69, 15.29], [5.0, 0.93, 15.83], [2.5, 3.67, 15.83], [4.11, 2.65, 16.37], [3.37, 5.36, 16.38], [1.76, 3.44, 17.66], [0.74, 0.69, 17.69], [4.13, 4.26, 18.97], [3.39, 1.48, 18.97], [2.51, 3.2, 19.56], [-0.0, 0.46, 19.49], [1.59, 4.92, 20.06], [0.87, 2.14, 20.06], [4.23, 0.24, 21.29], [3.19, 2.97, 21.47], [1.66, 1.06, 22.74], [0.99, 3.86, 22.78], [5.0, 0.04, 23.1], [2.55, 2.75, 23.35], [4.19, 1.69, 23.75], [3.53, 4.42, 23.82], [1.84, 2.53, 25.09], [3.21, 10.24, 6.6], [1.49, 8.38, 7.85], [0.85, 5.64, 7.91], [0.01, 7.29, 8.55], [2.48, 10.06, 8.35], [4.04, 8.94, 8.93], [3.37, 6.27, 8.94], [1.83, 9.86, 10.22], [0.79, 7.1, 10.36], [4.13, 10.68, 11.6], [3.41, 7.91, 11.6], [2.5, 9.62, 12.15], [5.0, 6.87, 12.15], [1.61, 5.86, 12.69], [0.87, 8.57, 12.7], [4.26, 6.65, 13.97], [3.24, 9.38, 14.01], [1.63, 7.46, 15.29], [0.89, 10.17, 15.29], [5.0, 6.41, 15.83], [2.5, 9.15, 15.83], [4.11, 8.14, 16.37], [3.37, 10.85, 16.38], [1.76, 8.93, 17.66], [0.74, 6.17, 17.69], [4.13, 9.74, 18.97], [3.39, 6.97, 18.97], [2.51, 8.68, 19.56], [-0.0, 5.95, 19.49], [1.59, 10.4, 20.06], [0.87, 7.62, 20.07], [4.23, 5.72, 21.29], [3.18, 8.44, 21.46], [1.65, 6.54, 22.77], [0.98, 9.34, 22.77], [4.99, 5.51, 23.1], [2.54, 8.24, 23.34], [4.18, 7.18, 23.74], [3.52, 9.92, 23.79], [1.85, 8.08, 25.1], [1.96, 3.13, 45.08], [4.46, 1.29, 43.09], [2.0, 3.13, 41.13], [4.5, 1.31, 39.06], [2.0, 3.14, 37.18], [4.5, 1.31, 35.29], [2.0, 3.14, 33.41], [4.5, 1.32, 31.51], [1.99, 1.35, 28.91], [4.56, 10.54, 26.77], [1.96, 6.79, 45.08], [4.46, 4.95, 43.09], [2.0, 6.78, 41.13], [4.5, 4.97, 39.06], [2.0, 6.8, 37.18], [4.5, 4.97, 35.29], [2.0, 6.8, 33.41], [4.5, 4.97, 31.56], [1.99, 5.03, 29.02], [4.46, 3.22, 27.06], [1.96, 10.44, 45.08], [4.46, 8.6, 43.09], [2.0, 10.44, 41.13], [4.5, 8.63, 39.06], [2.0, 10.45, 37.18], [4.5, 8.63, 35.29], [2.0, 10.45, 33.41], [4.5, 8.62, 31.5], [2.0, 8.7, 28.87], [4.49, 6.82, 26.99]], "largest_force_eV_per_A": 0.056}, "notes_on_the_results": {"warnings": ["ZnSnF₆'s bare levels, and so the dipole, are those of its partly filled plane, and may be far from a real surface's. So may the line-up, where the crystals hardly bond.", "The joined cell has rearranged, moving an atom of Ar in Ar by 2.0 Å, and another search could end elsewhere."]}, "run_times": ["structure search with the learned potential PET-MAD and D3 (110 atoms): 239 s on 16 vCPUs (Intel Xeon).", "r²SCAN+rVV10 potentials and edges of a bulk crystal in our DFT code, 2 runs (1 to 8 atoms): 4 to 9 s each on 16 vCPUs (AMD EPYC, Intel Xeon).", "HSE06 band edges of a bulk crystal in our DFT code, 2 runs (1 to 8 atoms): 5 to 13 s each on 16 vCPUs (AMD EPYC).", "r²SCAN+rVV10 relaxation of a slab in our DFT code, 3 runs (30 to 110 atoms): 24 to 288 s each on 16 vCPUs (AMD EPYC, Intel Xeon).", "r²SCAN+rVV10 single point of a slab in our DFT code, 3 runs (30 to 110 atoms): 24 to 65 s each on 16 vCPUs (AMD EPYC, Intel Xeon)."]}